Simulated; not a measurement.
{"material": "I4/mmm La₂BiO₂(101) on P6₃/mmc BaAgSb(10-12)", "family": "metals on semiconductors and insulators", "design": {"substrate": "BaAgSb", "film": "La2BiO2", "fit": 1}, "method": "One abrupt interface between two stoichiometric slabs in vacuum, at 0 K, with the film strained to the substrate. Indices are on the axes of each space group's standard setting. Each crystal was relaxed beforehand in r²SCAN+rVV10 in VASP. The learned potential PET-MAD ranked its faces and endings, and with D3 chose the arrangement, and but for magnetic metals and some other magnets set the film's thinning and inner displacements and each slab's far face, which DFT holds as they are. r²SCAN+rVV10 in our DFT code (PAW, 480 eV, dipole correction) relaxed up to 6 Å on each side of the interface, and the same atoms of each slab alone, for up to three pairs of endings. The values are those of the pair with the highest work of separation less the cost of its two cuts, which is the potential's less what the bare slabs gain in DFT. Band edges are those of the unstrained bulk crystals in HSE06, plus any spin–orbit shift from r²SCAN in VASP, lined up by the atoms' potentials in each slab's middle, and followed to the interface along any field there.", "check_against_measurements": {"summary": "The barriers were compared with published measurements on 249 pairs, whatever face was measured and with a pair's two barriers related by its measured gap, and were 0.45 eV off for electrons and 0.53 for holes (root mean square), with the largest misses on wide gaps. Their differences between two substrates under one metal beat predicting none, though for electrons only narrowly without the gaps of over 5 eV, but those between two metals on one substrate didn't: they were 0.44 eV off against 0.38, though 70% of those measured at 0.2 eV or more had the right sign. The works were compared with those of 62 pairs, mostly from liquid drops on ceramics or glass and then raised by 28% (the median by which the solid metals' calculated surface energies exceed their liquids' measured surface tensions), and were 0.76 J/m² too high on average, most of all on nitrides, SiC and diamond, and their differences were worse than predicting none (1.04 against 0.54 J/m²). The dipole is unchecked. Where two metals' barriers were calculated to differ by 0.65 eV or more, the measured difference was typically a third of that, so a ranking of metals is the calculation's, and may not hold in real contacts. The 25 electron barriers that were calculated at 0.6 eV or less, with 1.5 eV or more for holes, were 0.5 eV too low on average. About a fifth of the library was added after this comparison: most of its magnets, ordered alloys and semimetals, every crystal of over 24 atoms, and those with Pr, Nd or a noble gas. Eleven electron barriers with those metals, seven of them Cr's, were then 0.77 eV off, or 0.43 without Cr on BN, which was 2.2 eV too low. Three more were stopped unfinished.", "properties": {"electron barrier": {"bar": "missed, with an error in a change of substrate of 0.63 eV, against a bar of 0.40 and 1.31 for predicting no change", "least_change_taken_as_resolved": "0.65 eV"}, "hole barrier": {"bar": "missed, with an error in a change of substrate of 0.80 eV, against a bar of 0.40 and 1.71 for predicting no change", "least_change_taken_as_resolved": "0.8 eV"}}, "failed": {"a barrier's change between two metals on one substrate": "an error of 0.44 eV, against a bar of 0.40 and 0.38 for predicting no change", "work of separation": "an error in a change of 1.04 J/m², against a bar of 0.45 and 0.54 for predicting no change"}}, "known_limit": "Against measurements of liquid metals on crystals with a gap, this method's works of separation did worse than predicting no change. They are those of ideal, clean faces, and can be many times the measured ones, above all on diamond, SiC and nitrides.", "warnings": ["Nothing tests how far the two crystals would react in time, or whether this interface could be grown. Other faces, endings or oxygen contents can give very different values."], "caution": "Some of these results are doubtful; see the notes after them.", "substrate": {"formula": "BaAgSb", "space_group": "P6_3/mmc", "lattice_lengths_A": [4.844, 4.844, 9.208], "face": "(10-12)", "cells_in_the_ending": 1, "outer_planes_before_relaxing": "AgSb, Ba₂ at 0.5 Å, AgSb at 1.0 Å", "on_the_relaxed_bare_face": "each element's outermost atom lies at a depth of 0.0 Å for Sb, 0.2 Å for Ag and 0.3 Å for Ba", "hse06_gap_eV": 0.35, "r2scan_rvv10_gap_without_spin_orbit_coupling_eV": 0.26, "spin_orbit_coupling_included": true, "bare_ionisation_energy_eV": 3.27, "bare_electron_affinity_eV": 2.92}, "film": {"formula": "La2BiO2", "space_group": "I4/mmm", "lattice_lengths_A": [4.058, 4.058, 14.129], "face": "(101)", "cells_in_the_ending": 1, "outer_planes_before_relaxing": "Bi, O at 1.0 Å, La at 1.3 Å, La at 2.6 Å", "on_the_relaxed_bare_face": "each element's outermost atom lies at a depth of 0.0 Å for Bi, 0.1 Å for O and 0.4 Å for La", "note": "The lattice lengths are the unstrained crystal's, and the bare levels the strained film's.", "bare_work_function_eV": 3.29}, "fit": "4 cells of La₂BiO₂(101) on 2 of BaAgSb(10-12), with [13-1] along [1-210], in 120.7 Å² and 156 atoms; the film is strained by +4.0% and −2.8% in the plane and −0.2% along its normal", "values": {"electron_barrier_eV": 0.62, "hole_barrier_eV": -0.26, "work_of_separation_J_per_m2": 0.86, "shortest_distance_across_A": 2.8, "interface_dipole_eV": -0.25}, "standard_errors": {"work_of_separation_J_per_m2": 0.01, "electron_barrier_eV": 0.34, "hole_barrier_eV": 0.34, "interface_dipole_eV": 0.39, "shortest_distance_across_A": 0.04}, "definitions": {"electron_barrier_eV": "The substrate's conduction edge less the Fermi level.", "hole_barrier_eV": "The Fermi level less the substrate's valence edge.", "work_of_separation_J_per_m2": "The energy to part the interface into two relaxed slabs, with the film still strained.", "shortest_distance_across_A": "The shortest distance between an atom of the substrate and one of the film.", "interface_dipole_eV": "How far joining raises the film's levels against the substrate's, from where a common vacuum level puts them.", "standard_errors": "Rough allowances for tied endings, a field in a slab, charge in r²SCAN's bands or a semimetal's gap on the k-mesh. They aren't statistical, and leave out the method's own error."}, "search": ["the learned potential PET-MAD, with D3's dispersion, relaxed 32 placings of 2 pairs of endings, and has a work of separation of 0.84 J/m² for this one", "BaAgSb ends, before relaxing and in one cell of its face, in AgSb, Ba₂ at 0.5 Å, AgSb at 1.0 Å", "La₂BiO₂ ends, before relaxing and in one cell of its face, in Bi, O at 1.0 Å, La at 1.3 Å, La at 2.6 Å"], "other_endings": ["in the same DFT with La₂BiO₂ ending in O, La at 0.3 Å, La at 1.6 Å, O at 2.0 Å, which ranks 0.02 J/m² behind: electron barrier 0.19 eV, hole barrier 0.16 eV, dipole −0.83 eV and work of separation 0.84 J/m², with a bare work function of 2.29 eV for La₂BiO₂ and O–Ba nearest across (its joined cell's furthest atom, of Ag, moved 1.78 Å; less sure, for a rearranged joined cell and the start of a reaction or of mixing)", "another pair of endings ties with the first, in this ranking or in the potential's alone, so its values could have come first"], "bonding": "shortest distance across 2.80 Å (Bi–Ag, the film's atom first); contacts within 1.17 times their covalent radii and 0.7 Å of both atoms' shortest: Bi–Ag 1.7 per nm² at 2.80–3.02 Å, O–Ba 2.5 per nm² at 2.92–3.06 Å, Bi–Sb 1.7 per nm² at 2.92–3.35 Å, La–Sb 1.7 per nm² at 3.34–3.45 Å, La–Ag 0.8 per nm² at 3.36 Å, Bi–Ba 1.7 per nm² at 3.49–3.59 Å, La–Ba 0.8 per nm² at 4.16 Å", "structure": {"cell_A": [[9.688, 0.0, 0.0], [0.0, 12.457, 0.0], [0.0, 0.0, 50.4]], "symbols": "Ag Sb Ba Ba Ag Sb Ag Sb Ba Ba Ag Sb Ag Sb Ba Ba Ag Sb Ag Sb Ba Ba Ag Sb Ag Sb Ba Ba Ag Sb Ag Sb Ba Ba Ag Sb Ag Sb Ba Ba Ag Sb Ag Sb Ba Ba Ag Sb Ag Sb Ba Ba Ag Sb Ag Sb Ba Ba Ag Sb Ag Sb Ba Ba Ag Sb Ag Sb Ba Ba Ag Sb Ag Sb Ba Ba Ag Sb Ag Sb Ba Ba Ag Sb Ag Sb Ba Ba Ag Sb Ag Sb Ba Ba Ag Sb O La La O Bi O La La O Bi O La La O Bi O La La O Bi O La La O Bi O La La O Bi O La La O Bi O La La O Bi O La La O Bi O La La O Bi O La La O Bi O La La O Bi", "substrate_atoms": 96, "positions_from_the_learned_potential_A": [[2.42, 1.59, 7.9], [4.85, 7.75, 7.65], [2.42, 5.28, 7.95], [0.0, 11.23, 8.14], [2.43, 8.71, 8.6], [0.0, 2.49, 8.48], [4.85, 4.4, 10.58], [2.42, 10.69, 10.61], [0.0, 7.98, 11.15], [2.42, 1.77, 11.23], [0.0, 11.58, 11.69], [2.42, 5.3, 11.67], [2.42, 7.2, 13.75], [4.84, 0.97, 13.75], [2.42, 10.79, 14.26], [0.0, 4.56, 14.26], [2.42, 1.92, 14.78], [0.0, 8.14, 14.78], [4.84, 10.03, 16.85], [2.42, 3.8, 16.85], [0.0, 1.16, 17.36], [2.42, 7.38, 17.36], [0.0, 4.74, 17.88], [2.42, 10.97, 17.88], [2.42, 0.4, 19.95], [4.84, 6.62, 19.95], [2.42, 3.98, 20.47], [-0.0, 10.21, 20.47], [2.42, 7.57, 20.98], [0.0, 1.34, 20.98], [4.84, 3.22, 23.05], [2.42, 9.45, 23.05], [-0.0, 6.81, 23.57], [2.42, 0.58, 23.57], [0.0, 10.39, 24.08], [2.42, 4.16, 24.08], [2.43, 6.04, 26.15], [4.86, 12.29, 26.12], [2.43, 9.62, 26.65], [9.64, 3.37, 26.67], [2.38, 0.67, 27.2], [9.68, 6.95, 27.2], [4.96, 8.89, 29.21], [2.31, 2.66, 29.13], [0.3, 0.07, 30.51], [2.39, 6.33, 29.62], [9.61, 3.58, 30.25], [2.51, 9.87, 30.1], [7.27, 1.59, 7.9], [0.01, 7.75, 7.65], [7.27, 5.28, 7.95], [4.85, 11.23, 8.14], [7.27, 8.71, 8.6], [4.85, 2.49, 8.48], [0.0, 4.4, 10.58], [7.27, 10.69, 10.61], [4.84, 7.98, 11.15], [7.27, 1.77, 11.23], [4.85, 11.58, 11.69], [7.27, 5.3, 11.67], [7.27, 7.2, 13.75], [9.69, 0.97, 13.75], [7.27, 10.79, 14.26], [4.84, 4.56, 14.26], [7.27, 1.92, 14.78], [4.84, 8.14, 14.78], [9.69, 10.03, 16.85], [7.27, 3.8, 16.85], [4.84, 1.16, 17.36], [7.27, 7.38, 17.36], [4.84, 4.74, 17.88], [7.27, 10.97, 17.88], [7.27, 0.4, 19.95], [9.69, 6.62, 19.95], [7.27, 3.98, 20.47], [4.84, 10.21, 20.47], [7.27, 7.57, 20.98], [4.84, 1.34, 20.98], [9.69, 3.22, 23.05], [7.27, 9.45, 23.05], [4.84, 6.81, 23.57], [7.27, 0.58, 23.57], [4.84, 10.39, 24.08], [7.27, 4.16, 24.08], [7.28, 5.99, 26.21], [9.68, 12.3, 26.11], [7.3, 9.58, 26.65], [4.84, 3.38, 26.64], [7.31, 0.68, 27.27], [4.89, 6.93, 27.22], [0.05, 8.95, 29.21], [7.21, 2.68, 29.25], [4.81, 12.37, 29.65], [7.27, 6.24, 30.14], [4.71, 3.38, 30.15], [7.38, 10.05, 30.11], [2.33, 2.01, 42.75], [6.8, 10.45, 42.31], [0.92, 0.91, 41.11], [3.08, 0.09, 40.78], [9.58, 10.09, 40.25], [1.32, 1.22, 38.86], [3.48, 0.41, 38.39], [9.49, 0.08, 37.42], [1.98, 11.69, 36.99], [8.52, 9.09, 36.01], [0.15, 0.39, 35.17], [2.24, 12.0, 34.62], [8.39, 11.76, 33.69], [0.8, 11.12, 33.0], [7.6, 8.71, 32.75], [9.6, 5.12, 42.75], [4.38, 1.1, 42.31], [8.19, 4.03, 41.11], [0.66, 3.21, 40.78], [7.16, 0.75, 40.25], [8.59, 4.34, 38.86], [1.06, 3.52, 38.39], [7.14, 3.22, 37.18], [9.28, 2.4, 36.94], [5.83, 0.17, 35.98], [7.66, 3.56, 34.83], [0.13, 2.68, 34.57], [6.79, 2.79, 32.69], [8.65, 1.46, 32.86], [5.1, 12.27, 33.05], [7.17, 8.24, 42.75], [1.96, 4.22, 42.31], [5.76, 7.14, 41.11], [7.92, 6.32, 40.78], [4.73, 3.86, 40.25], [6.16, 7.45, 38.86], [8.33, 6.64, 38.39], [4.72, 6.32, 37.27], [6.92, 5.5, 36.9], [3.53, 3.08, 35.85], [5.2, 6.64, 35.0], [7.41, 5.89, 34.54], [3.9, 5.55, 33.38], [6.12, 5.03, 32.75], [3.11, 2.27, 32.42], [4.75, 11.35, 42.75], [9.22, 7.33, 42.31], [3.34, 10.26, 41.11], [5.5, 9.44, 40.78], [2.31, 6.98, 40.25], [3.74, 10.57, 38.86], [5.9, 9.75, 38.39], [2.24, 9.39, 37.28], [4.44, 8.64, 36.91], [1.46, 5.8, 35.92], [2.59, 9.73, 34.92], [4.75, 8.91, 34.52], [1.38, 8.82, 33.02], [3.44, 7.73, 33.02], [0.46, 5.32, 32.37]], "relaxed_positions_A": [[2.42, 1.59, 7.9], [4.85, 7.75, 7.65], [2.42, 5.28, 7.95], [0.0, 11.23, 8.14], [2.43, 8.71, 8.6], [0.0, 2.49, 8.48], [4.85, 4.4, 10.58], [2.42, 10.69, 10.61], [0.0, 7.98, 11.15], [2.42, 1.77, 11.23], [0.0, 11.58, 11.69], [2.42, 5.3, 11.67], [2.42, 7.2, 13.75], [4.84, 0.97, 13.75], [2.42, 10.79, 14.26], [0.0, 4.56, 14.26], [2.42, 1.92, 14.78], [0.0, 8.14, 14.78], [4.84, 10.03, 16.85], [2.42, 3.8, 16.85], [0.0, 1.16, 17.36], [2.42, 7.38, 17.36], [0.0, 4.74, 17.88], [2.42, 10.97, 17.88], [2.42, 0.4, 19.95], [4.84, 6.62, 19.95], [2.42, 3.98, 20.47], [0.0, 10.21, 20.47], [2.42, 7.57, 20.98], [0.0, 1.34, 20.98], [4.84, 3.22, 23.05], [2.42, 9.45, 23.05], [0.0, 6.81, 23.57], [2.42, 0.58, 23.57], [0.0, 10.39, 24.08], [2.42, 4.16, 24.08], [2.42, 6.03, 26.15], [4.85, 12.28, 26.14], [2.41, 9.61, 26.64], [9.62, 3.37, 26.66], [2.4, 0.67, 27.2], [9.66, 6.95, 27.2], [4.9, 8.89, 29.2], [2.29, 2.65, 29.17], [0.26, 0.07, 30.54], [2.36, 6.32, 29.59], [9.59, 3.6, 30.26], [2.48, 9.86, 30.11], [7.27, 1.59, 7.9], [0.01, 7.75, 7.65], [7.27, 5.28, 7.95], [4.85, 11.23, 8.14], [7.27, 8.71, 8.6], [4.85, 2.49, 8.48], [0.0, 4.4, 10.58], [7.27, 10.69, 10.61], [4.84, 7.98, 11.15], [7.27, 1.77, 11.23], [4.85, 11.58, 11.69], [7.27, 5.3, 11.67], [7.27, 7.2, 13.75], [9.69, 0.97, 13.75], [7.27, 10.79, 14.26], [4.84, 4.56, 14.26], [7.27, 1.92, 14.78], [4.84, 8.14, 14.78], [9.69, 10.03, 16.85], [7.27, 3.8, 16.85], [4.84, 1.16, 17.36], [7.27, 7.38, 17.36], [4.84, 4.74, 17.88], [7.27, 10.97, 17.88], [7.27, 0.4, 19.95], [9.69, 6.62, 19.95], [7.27, 3.98, 20.47], [4.84, 10.21, 20.47], [7.27, 7.57, 20.98], [4.84, 1.34, 20.98], [9.69, 3.22, 23.05], [7.27, 9.45, 23.05], [4.84, 6.81, 23.57], [7.27, 0.58, 23.57], [4.84, 10.39, 24.08], [7.27, 4.16, 24.08], [7.27, 5.99, 26.2], [9.67, 12.29, 26.15], [7.3, 9.58, 26.62], [4.85, 3.38, 26.63], [7.28, 0.67, 27.27], [4.88, 6.91, 27.22], [0.03, 8.95, 29.21], [7.22, 2.65, 29.26], [4.79, 12.36, 29.66], [7.22, 6.24, 30.13], [4.73, 3.35, 30.11], [7.32, 10.03, 30.04], [2.35, 2.0, 42.79], [6.82, 10.44, 42.34], [0.94, 0.91, 41.14], [3.1, 0.09, 40.82], [9.6, 10.09, 40.29], [1.34, 1.22, 38.9], [3.5, 0.4, 38.43], [9.51, 0.05, 37.45], [2.01, 11.71, 37.02], [8.63, 9.09, 36.11], [0.18, 0.41, 35.21], [2.27, 12.02, 34.65], [8.43, 11.75, 33.74], [0.83, 11.14, 33.04], [7.67, 8.75, 32.65], [9.62, 5.12, 42.79], [4.4, 1.1, 42.34], [8.21, 4.02, 41.14], [0.68, 3.2, 40.82], [7.18, 0.74, 40.29], [8.61, 4.34, 38.9], [1.08, 3.52, 38.43], [7.16, 3.23, 37.21], [9.3, 2.41, 36.98], [5.93, 0.07, 36.07], [7.66, 3.57, 34.84], [0.13, 2.7, 34.6], [6.81, 2.81, 32.68], [8.66, 1.48, 32.89], [5.16, 12.26, 33.13], [7.2, 8.23, 42.79], [1.98, 4.21, 42.34], [5.79, 7.14, 41.14], [7.95, 6.32, 40.82], [4.76, 3.86, 40.29], [6.19, 7.45, 38.9], [8.35, 6.63, 38.43], [4.75, 6.32, 37.3], [6.95, 5.51, 36.92], [3.5, 3.17, 35.87], [5.24, 6.66, 35.01], [7.44, 5.92, 34.54], [3.93, 5.63, 33.38], [6.14, 5.05, 32.73], [3.04, 2.39, 32.42], [4.78, 11.35, 42.79], [9.25, 7.33, 42.34], [3.36, 10.25, 41.14], [5.52, 9.43, 40.82], [2.34, 6.97, 40.29], [3.77, 10.56, 38.9], [5.93, 9.75, 38.43], [2.27, 9.39, 37.31], [4.47, 8.64, 36.94], [1.49, 5.88, 36.03], [2.64, 9.76, 34.96], [4.82, 8.95, 34.55], [1.4, 8.83, 33.1], [3.48, 7.78, 33.06], [0.44, 5.38, 32.35]], "largest_force_eV_per_A": 0.04}, "notes_on_the_results": {"warnings": ["The Fermi level has reached r²SCAN's own valence band, whose carriers hold it back, so the barriers are less sure. The edges are read just behind the relaxed atoms.", "A negative barrier's size isn't reliable, since the edges were corrected after the charge had settled, and the k-mesh misses the band's extremum. It means that there is little or no barrier, and that the other is about the gap.", "The joined cell has rearranged, moving an atom of Bi in La₂BiO₂ by 1.2 Å, and another search could end elsewhere."]}, "run_times": ["structure search with the learned potential PET-MAD and D3 (156 atoms): 198 s on 16 vCPUs (AMD EPYC).", "r²SCAN+rVV10 potentials and edges of a bulk crystal in our DFT code (6 atoms): 6 s on 16 vCPUs (AMD EPYC).", "HSE06 band edges of a bulk crystal in our DFT code (6 atoms): 11 s on 16 vCPUs (AMD EPYC).", "r²SCAN+rVV10 relaxation of a slab in our DFT code, 5 runs (60 to 156 atoms): 156 to 1,198 s each on 16 vCPUs (Intel Xeon).", "r²SCAN+rVV10 single point of a slab in our DFT code, 2 runs (156 atoms): 322 to 551 s each on 60 vCPUs (AMD EPYC, Intel Xeon).", "r²SCAN+rVV10 single point of a slab in our DFT code, 3 runs (60 to 96 atoms): 141 to 333 s each on 16 vCPUs (AMD EPYC, Intel Xeon)."]}